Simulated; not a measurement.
{"formula": "Ba4Ir3TaO12", "space_group": "R-3m", "property": "lattice thermal conductivity", "of": {"temperature_K": 600}, "method": {"name": "the phonons' Boltzmann equation with three-phonon, four-phonon and isotope scattering, and wave-like tunnelling between branches, on forces from r²SCAN", "program": "The DFT code, phono3py 4.13 and FourPhonon 1.3, with our own scripts for the force constants", "known_error": "In our test of r²SCAN near 300 K on 44 crystals that are bonded in three dimensions, it lay typically 13% above single crystals' measured values and 50% above polycrystals', and one in ten was off by a factor of 2."}, "notes": ["The crystal is taken as perfectly ordered, and any mixing of its elements on one kind of site, as in a solid solution, would usually lower the conductivity, and greatly if their masses differ widely.", "The conductivity is a mean over directions, for the perfect lattice as it is at 0 K, whether or not that survives to this temperature.", "The force constants were fitted to the forces in 70 randomly displaced supercells, with Born charges found by perturbation theory with r²SCAN.", "The strongest bonds set the cubic forces' share, which says little of a loosely held atom.", "The carriers' medians are weighted by the heat that each mode carries, and that of the free path needn't be the product of the other two. These medians follow whichever modes still carry the heat, so more scattering can raise them.", "Branches are counted from the lowest at each wavevector.", "The phonons' mesh has 441 wavevectors, and a listed mode's share of the heat is that of all its equivalent wavevectors together. The modes nearest Γ also stand for the longer waves that the mesh misses, so their shares, and those of the lowest frequencies, depend on the mesh. The four-phonon rates are sampled at random, so the lifetime and share of a mode that is scattered mostly that way can be far off.", "Tunnelling between branches is in the conductivity, and is left out of the shares of the heat and of the medians.", "An element's sites are numbered in the order in which the structure lists them.", "Wavevectors q are in the reciprocal axes of the conventional cell.", "The values leave out spin–orbit coupling."], "caution": "The crystal's structure or ground state is in some doubt; see the notes after the results.", "structure": {"cell": {"a": 5.784, "c": 28.613}, "sites": [["Ba", "6c", 0, 0, 0.2145], ["Ba", "6c", 0, 0, 0.3706], ["Ir", "3a", 0, 0, 0], ["Ir", "6c", 0, 0, 0.0877], ["Ta", "3b", 0, 0, 0.5], ["O", "18h", 0.1598, 0.8402, 0.9563], ["O", "18h", 0.1632, 0.8368, 0.5394]], "relaxed_in": "r²SCAN", "starting_structure": "a guess, made by putting other elements into another crystal's structure, and relaxing or resizing it with learned potentials"}, "values": {"conductivity_W_per_m_K": 2.5, "conductivity_by_axis_W_per_m_K": {"a": 2.2, "b": 2.2, "c": 2.9}, "isotopically_pure_conductivity_W_per_m_K": 2.5, "conductivity_in_100_nm_grains_W_per_m_K": 2.2, "conductivity_by_axis_within_one_100_nm_grain_W_per_m_K": {"a": 1.9, "b": 1.9, "c": 2.6}, "frequency_below_which_heat_is_carried_in_100_nm_grains_cm-1": {"50%": 70, "90%": 290}, "percent_of_heat_by_the_lowest_three_branches_in_100_nm_grains": 48, "lattice_thermal_diffusivity_mm2_per_s": 0.87, "isochoric_heat_capacity_MJ_per_m3_K": 2.81, "heat_carriers": {"median_free_path_nm": 9.6, "median_speed_km_per_s": 2.3, "median_lifetime_ps": 4.0, "percent_of_heat_capacity_that_carries_half_the_heat": 1.3}, "frequency_below_which_heat_is_carried_cm-1": {"50%": 59, "90%": 266}, "percent_of_heat_by_frequency_cm-1": {"0 to 50": 41, "50 to 100": 27, "100 to 150": 11, "150 to 200": 6, "200 to 250": 4, "250 to 300": 3, "300 to 350": 3, "over 350": 4}, "percent_of_heat_by_branch": {"1": 15, "2": 19, "3": 21, "4": 3, "5": 4, "6": 2, "7 to 60": 36}, "modes_that_carry_the_most_heat": [{"branch": 3, "at": "q = (1/7, 0, 0)", "equivalent_wavevectors": 6, "frequency_cm-1": 47, "speed_km_per_s": 4.7, "lifetime_ps": 9.3, "percent_of_heat": 4.8}, {"branch": 3, "at": "q = (1/7, 0, 1/3)", "equivalent_wavevectors": 6, "frequency_cm-1": 49, "speed_km_per_s": 4.6, "lifetime_ps": 7.6, "percent_of_heat": 3.3}, {"branch": 3, "at": "q = (0, 1/7, 1/3)", "equivalent_wavevectors": 6, "frequency_cm-1": 50, "speed_km_per_s": 4.7, "lifetime_ps": 7.2, "percent_of_heat": 3.2}, {"branch": 3, "at": "q = (0, 0, 1/3)", "equivalent_wavevectors": 2, "frequency_cm-1": 21, "speed_km_per_s": 5.5, "lifetime_ps": 39, "percent_of_heat": 3.0}, {"branch": 2, "at": "q = (1/7, 0, 0)", "equivalent_wavevectors": 6, "frequency_cm-1": 26, "speed_km_per_s": 2.7, "lifetime_ps": 15, "percent_of_heat": 2.6}, {"branch": 3, "at": "q = (1/7, 0, 2/3)", "equivalent_wavevectors": 6, "frequency_cm-1": 59, "speed_km_per_s": 4.6, "lifetime_ps": 6.0, "percent_of_heat": 1.9}, {"branch": 2, "at": "q = (1/7, 0, 1/3)", "equivalent_wavevectors": 6, "frequency_cm-1": 28, "speed_km_per_s": 2.6, "lifetime_ps": 13, "percent_of_heat": 1.9}, {"branch": 2, "at": "q = (0, 1/7, 1/3)", "equivalent_wavevectors": 6, "frequency_cm-1": 28, "speed_km_per_s": 2.7, "lifetime_ps": 13, "percent_of_heat": 1.9}], "heat_capacity_weighted_anharmonic_linewidth_percent_of_frequency": 3.5, "cubic_forces_at_classical_thermal_displacements_percent_of_harmonic": 21, "four_phonon_percent_of_heat_carrying_phonons_scattering": 16, "tunnelling_percent_of_conductivity": 23}, "ground_state": {"method": "r²SCAN", "program": "dft", "energy_above_hull_meV_per_atom": 0, "magnetic_order": "none"}, "notes_on_the_results": {"notes": ["The conductivity would be 16% higher without four-phonon scattering, and unchanged in the relaxation-time approximation.", "Our own correction for the longest sound waves, which phono3py's mesh samples poorly, gives 8% of the conductivity.", "The grains' walls are taken to scatter every phonon. The conductivity in grains includes 0.56 W/(m K) of tunnelling, which was calculated again with the walls' scattering added to the modes' widths. The values by axis within one grain include tunnelling.", "Tunnelling isn't calculated again for the mean values without four-phonon scattering and with one isotope of each element, but is held at 0.56 W/(m K).", "By the fitted force constants, the lowest optical mode at Γ is 78 cm⁻¹, moving the atoms mostly along c, with 73% of its kinetic energy on Ba (72% on Ba2) and 20% on Ir (13% on Ir2); and the lowest mode of the waves that double the cell, at q = (0, 0, 3/2), is 36 cm⁻¹, moving the atoms mostly perpendicular to c, with 32% of its kinetic energy on Ir (32% on Ir2), 30% on Ba (26% on Ba1), 23% on Ta and 16% on O (11% on O2). Under 40 cm⁻¹ the fit can be off by tens of cm⁻¹, and can hide a weak instability. A mode can be low because its atoms are heavy, so these shares needn't show which atom is held most loosely.", "A separate calculation of its harmonic spectrum, by frozen waves, found no imaginary mode at its own wavevectors.", "The remaining notes are on the crystal's structure and ground state.", "In r²SCAN, a gap as narrow as this crystal's is often half the real one, or less."]}, "run_times": {"this_property": ["Drawing of randomly displaced supercells: 2 s on 4 vCPUs (AMD EPYC).", "r²SCAN single point, 74 runs: from 22 s (60 atoms, 30 k-points) to 2.1 min (100 atoms, 48 k-points) on 16 vCPUs (AMD EPYC), summing to 61 min.", "r²SCAN DFPT permittivity and Born charges with their ground state (20 atoms, 196 k-points, further k-points of its own for the field's response): 17 s on 16 vCPUs (AMD EPYC).", "phono3py and FourPhonon, phonon Boltzmann transport with three-phonon scattering and randomly sampled four-phonon processes, after a fit of force constants to given forces (20 atoms, 441 three-phonon q-points): 6.3 min on 16 vCPUs (AMD EPYC).", "Together these used 18 vCPU-hours."]}}